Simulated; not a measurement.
{"film": "amorphous In–Ga oxide (In:Ga = 1:5)", "defect": "an added H₂ molecule", "series": "H₂ molecules in amorphous In–Ga oxide (In:Ga = 1:5), from site to site", "method": "Plane-wave PAW DFT in our DFT code, at the one k-point (¼, ¼, ¼) and at the film's own fixed lattice. r²SCAN found the structures, with the middle of a smooth cutoff at 330 eV in the searches and then at 540 eV. HSE06, DD-PBE0 and HISS are single points at those structures, at 510 eV. DD-PBE0 has 1/ε∞ = 0.298 of exact exchange, by the film's calculated ε∞, and HISS is a double range-separated hybrid. An even number of electrons was relaxed without spin, and then tested for a lower magnetic state in r²SCAN, but in the hybrids only at saddles with a narrow gap. \"HSE06, relaxed\" is no single point, but has each structure converged again in HSE06. At each charge DFT relaxed starting structures about the site, and for a full shell that stayed there a learned potential proposed more. The lowest form at the site was taken, which needn't be the lowest in the cell. Where hops were searched, it then settled, step by step, into any lower minimum that it reaches with its electrons kept, either over less than 0.2 eV or, if that minimum is no hop away, by a way no higher than its lowest hop. Values are for the settled form unless they say otherwise. Only intact H₂ was searched, and a split pair may lie lower. Its turning is treated as a harmonic vibration, which is crude in a wide void. A hop moves an O or H by over 1.5 Å to another site, or changes what an H is bonded to. It keeps any trapped electrons at every minimum and saddle on its way, and in r²SCAN has a barrier back of at least 0.15 eV. Its barrier is r²SCAN's highest saddle over the start, with no zero-point energy or correction for images. Where it has several, those within 0.1 eV of that one were tested too, and some lower ones, as where its prefactor is large. Its rate adds the waiting time over any of them that lengthens the wait by a quarter or more in some method. An untested one may still be the slowest. A rate is along that one way, and counts no time in any minimum but the start. A hop's end may fall further. A single hop may be undone, so these aren't the activation energies of diffusion. Climbing-image nudged elastic bands (NEBs) ran towards the likeliest neighbouring minima. A saddle was sought at each hump, and any that converged was relaxed down both sides, until saddles, or NEBs with no hump, joined the two ends, or a few rounds had run. The lowest hops found are given, with each sort of end in turn. Rates are from harmonic transition-state theory with quantum modes and no thermal expansion, times Skodje and Truhlar's tunnelling factor for a parabolic barrier. A prefactor is one saddle's rate divided by exp(−barrier/kT), so it includes the zero-point energy, which the barrier leaves out. Every method's rate has r²SCAN's prefactor, in which any other mode within 15 cm⁻¹ of zero counts as 15. The modes are the whole cell's, at the lower cutoff. Structures and charges are r²SCAN's. In, Ga and Zn count as bonded to O within 2.65, 2.35 and 2.5 Å, and to H within 2.45, 2.2 and 2.25. A bond to O is broken or made if it passes that by 0.15 Å on both sides. Coordinates are in Å from the O, the vacant site, the H or the middle of two H.", "film's_making": "The film is modelled by 8 cubic, periodic and stoichiometric cells of 180 atoms, with no surface and no hydrogen of their own. A learned potential cooled each from a melt, at 10 K/ps from 1,900 to 700 K, at no pressure. r²SCAN relaxed the cells to zero pressure, though a cube keeps a shear stress of about 1 GPa, and aged them: it put a vacancy (neutral, and +2) or a proton at each O, or a hydride beside each metal atom, relaxed, undid that and relaxed again, and kept any form that was over 0.04 eV lower with no O–O or metal–metal bond. A wider search can still find lower ones. A sputtered or ALD film isn't made so, and its structure may differ.", "known_errors": "At 34 sites r²SCAN's search was repeated with twice the effort and another seed. Of their 50 lowest barriers, 37 stayed within 0.05 eV. The rest moved by a median of 24%, and three several-fold, mostly as the defect began in another form. At the full cutoff and with opposite finite differences, 12 hops' r²SCAN prefactors moved by 0.08 of a decade (root mean square; 20%), but the harmonic approximation itself wasn't tested. Converged again in cells eight times as large, in r²SCAN at the lower cutoff, 61 barriers moved by 0.10 eV (root mean square; 12% of their mean), and most where the defect rearranges the film widely. Nine more had saddles whose filled level lay over r²SCAN's conduction edge or within 0.3 eV of it, and at least four of those ionised. Even with their electrons kept at the defect, the nine fell by 25% on average (17% in HSE06 at those structures), and two by over 75%. At the same structures, 31 r²SCAN barriers differed in VASP by 0.05 eV (root mean square; 6%). Against the RPA at the same structures, 36 barriers of defects with H were on average 12% lower in r²SCAN, and 7 to 8% in HSE06 and DD-PBE0, while HISS's scattered by 12%. For 24 of bare vacancies, the root mean square difference was 5% in HSE06 and DD-PBE0, 10% in r²SCAN and 14% in HISS.", "lab_check": "We found no measured barrier or rate that is known to be this defect's, so these values are unchecked. Models of films' anneals and transistors' drift that were built on like calculations have missed their tests against measurements.", "cell": {"atoms": "In12 Ga60 O108", "side_Å": 13.06, "film's_density_g/cm³": 5.5}, "site": "cell 4, site 177, an O that was chosen beside its cell's widest void", "charges": [{"charge": "0", "start": {"hydrogen_is": "H₂", "hydrogen": [{"nearest_O_Å": 2.767, "other_H_Å": 0.75, "Bader_charge_e": -0.08}, {"nearest_O_Å": 2.274, "other_H_Å": 0.75, "Bader_charge_e": 0.07}]}, "search": "66 relaxations at neighbouring places, 50 NEBs and 49 saddles", "hops": [{"hop": "from H₂ to one H on metal and a hydroxyl", "saddles_on_the_way": 3, "H_moves_Å": [4.83, 2.56], "film's_change": {"furthest_move": "O by 1.17 Å", "move_over_0.5_Å": "4 O and 2 Ga", "bonds_broken": "2 Ga–O", "bonds_made": "2 Ga–O"}, "saddle": {"its_unstable_mode_moves_most": "H", "hydrogen": [{"nearest_O_Å": 2.246, "its_metals": "Ga at 1.88 Å (4 O)", "other_H_Å": 0.992, "Bader_charge_e": -0.41}, {"nearest_O_Å": 1.261, "next_O_Å": 2.41, "between_those_O_Å": 2.91, "nearest_O's_metals": "Ga at 1.83 Å (4 O), Ga at 1.86 Å (4 O)", "other_H_Å": 0.992, "Bader_charge_e": 0.41}], "atoms_within_3.5_Å_of_the_moving_H_xyz": "H 0.00 0.00 0.00; H 0.16 -0.88 -0.43; O -0.41 1.07 0.53; Ga -1.35 -0.84 -1.54; O -0.26 0.55 -2.33; Ga -2.12 0.62 1.07; O -2.31 -0.96 0.12; Ga 1.52 0.99 -1.99; Ga -0.07 2.77 -0.08; O 1.38 2.61 -1.15; O 3.03 0.44 -0.96; O 1.72 -2.44 1.47", "imaginary_wavenumber_cm⁻¹": 959}, "end": {"hydrogen_is": "one H on metal and a hydroxyl", "hydrogen": [{"nearest_O_Å": 2.485, "its_metals": "Ga at 1.62 Å (4 O)", "other_H_Å": 1.865, "Bader_charge_e": -0.45}, {"nearest_O_Å": 0.976, "next_O_Å": 2.43, "between_those_O_Å": 2.92, "nearest_O's_metals": "Ga at 1.88 Å (4 O), Ga at 1.92 Å (4 O)", "other_H_Å": 1.865, "Bader_charge_e": 0.6}]}, "end_over_the_start_eV": {"r²SCAN": 0.44, "HSE06": 0.41, "DD-PBE0": 0.41, "HISS": 0.5}, "barrier_eV": {"r²SCAN": 0.78, "HSE06": 0.79, "DD-PBE0": 0.81, "HISS": 0.93}, "barrier's_range_across_methods": {"eV": 0.15, "percent_of_their_mean": 19}, "zero-point_change_eV": -0.02, "rates": {"100 °C": {"prefactor_THz": 7.5, "log10_of_the_rate_per_second": {"r²SCAN": 2.4, "HSE06": 2.2, "DD-PBE0": 1.9, "HISS": 0.3}, "range_in_decades": 2.1, "H's_rate_over_D's": 2.7}, "250 °C": {"prefactor_THz": 3.4, "log10_of_the_rate_per_second": {"r²SCAN": 5.0, "HSE06": 4.9, "DD-PBE0": 4.7, "HISS": 3.5}, "range_in_decades": 1.5, "H's_rate_over_D's": 2.3}, "400 °C": {"prefactor_THz": 2.1, "log10_of_the_rate_per_second": {"r²SCAN": 6.5, "HSE06": 6.4, "DD-PBE0": 6.2, "HISS": 5.3}, "range_in_decades": 1.2, "H's_rate_over_D's": 2.1}}}, {"hop": "from H₂ to one H on metal and a hydroxyl", "saddles_on_the_way": 3, "H_moves_Å": [1.27, 1.15], "film's_change": {"furthest_move": "O by 1.27 Å", "move_over_0.5_Å": "6 O and 2 Ga", "bonds_broken": "4 Ga–O", "bonds_made": "3 Ga–O"}, "saddle": {"its_unstable_mode_moves_most": "H", "hydrogen": [{"nearest_O_Å": 1.37, "next_O_Å": 2.52, "between_those_O_Å": 2.84, "nearest_O's_metals": "Ga at 1.83 Å (5 O), In at 2.05 Å (6 O)", "other_H_Å": 0.915, "Bader_charge_e": 0.36}, {"nearest_O_Å": 2.282, "its_metals": "Ga at 1.95 Å (5 O)", "other_H_Å": 0.915, "Bader_charge_e": -0.38}], "atoms_within_3.5_Å_of_the_moving_H_xyz": "H 0.00 0.00 0.00; H 0.44 0.79 -0.14; O -0.54 -1.23 0.26; Ga 2.36 0.67 0.19; O 1.75 -0.45 1.75; In 1.22 -2.29 0.35; O 2.38 -0.96 -0.91; Ga -2.10 -1.26 1.21; Ga 0.40 0.10 2.85; O -1.42 -0.15 2.57; O -2.11 0.03 -2.53; O -0.99 2.91 -1.52; O -3.41 -0.34 0.21; O 2.70 1.65 -1.41; O -0.06 1.94 2.89", "imaginary_wavenumber_cm⁻¹": 650}, "end": {"hydrogen_is": "one H on metal and a hydroxyl", "hydrogen": [{"nearest_O_Å": 0.983, "next_O_Å": 2.77, "between_those_O_Å": 2.92, "nearest_O's_metals": "Ga at 1.90 Å (5 O), In at 2.14 Å (6 O)", "other_H_Å": 1.648, "Bader_charge_e": 0.59}, {"nearest_O_Å": 2.577, "its_metals": "Ga at 1.64 Å (5 O)", "other_H_Å": 1.648, "Bader_charge_e": -0.48}]}, "end_over_the_start_eV": {"r²SCAN": 0.73, "HSE06": 0.61, "DD-PBE0": 0.55, "HISS": 0.44}, "barrier_eV": {"r²SCAN": 1.18, "HSE06": 1.15, "DD-PBE0": 1.14, "HISS": 1.11}, "barrier's_range_across_methods": {"eV": 0.07, "percent_of_their_mean": 6}, "zero-point_change_eV": 0.02, "rates": {"100 °C": {"prefactor_THz": 15.0, "log10_of_the_rate_per_second": {"r²SCAN": -2.7, "HSE06": -2.4, "DD-PBE0": -2.3, "HISS": -1.8}, "range_in_decades": 0.9, "H's_rate_over_D's": 2.0}, "250 °C": {"prefactor_THz": 12.0, "log10_of_the_rate_per_second": {"r²SCAN": 1.7, "HSE06": 2.0, "DD-PBE0": 2.1, "HISS": 2.4}, "range_in_decades": 0.7, "H's_rate_over_D's": 1.9}, "400 °C": {"prefactor_THz": 9.3, "log10_of_the_rate_per_second": {"r²SCAN": 4.1, "HSE06": 4.3, "DD-PBE0": 4.4, "HISS": 4.7}, "range_in_decades": 0.5, "H's_rate_over_D's": 1.8}}}, {"hop": "H₂ moves to another place", "saddles_on_the_way": 2, "H_moves_Å": [6.44, 6.94], "film's_change": {"furthest_move": "O by 1.08 Å", "move_over_0.5_Å": "5 O and 2 Ga", "bonds_broken": "2 Ga–O", "bonds_made": "3 Ga–O"}, "saddle": {"its_unstable_mode_moves_most": "H", "hydrogen": [{"nearest_O_Å": 2.144, "its_metals": "In at 2.36 Å (6 O)", "other_H_Å": 0.743, "Bader_charge_e": -0.02}, {"nearest_O_Å": 2.079, "other_H_Å": 0.743, "Bader_charge_e": 0.0}], "atoms_within_3.5_Å_of_the_moving_H_xyz": "H 0.00 0.00 0.00; H 0.44 -0.58 0.14; O -1.75 -0.99 0.74; O 0.72 1.85 0.85; Ga 0.99 0.43 -1.99; Ga -1.14 -1.86 -0.73; O -0.29 -0.94 -2.14; In -0.67 0.32 2.24; O 2.26 -0.18 -0.78; O -0.13 1.85 -1.63; Ga 2.19 0.72 0.94; O 1.43 -0.33 2.25; O 0.18 -2.94 0.02", "imaginary_wavenumber_cm⁻¹": 73}, "end": {"hydrogen_is": "H₂", "hydrogen": [{"nearest_O_Å": 2.064, "other_H_Å": 0.744, "Bader_charge_e": 0.06}, {"nearest_O_Å": 2.341, "other_H_Å": 0.744, "Bader_charge_e": -0.08}]}, "end_over_the_start_eV": {"r²SCAN": 0.56, "HSE06": 0.54, "DD-PBE0": 0.52, "HISS": 0.51}, "barrier_eV": {"r²SCAN": 1.34, "HSE06": 1.28, "DD-PBE0": 1.24, "HISS": 1.17}, "barrier's_range_across_methods": {"eV": 0.17, "percent_of_their_mean": 13}, "zero-point_change_eV": 0.13, "rates": {"100 °C": {"prefactor_THz": 0.23, "log10_of_the_rate_per_second": {"r²SCAN": -6.7, "HSE06": -5.9, "DD-PBE0": -5.3, "HISS": -4.4}, "range_in_decades": 2.3, "H's_rate_over_D's": 0.5}, "250 °C": {"prefactor_THz": 0.53, "log10_of_the_rate_per_second": {"r²SCAN": -1.1, "HSE06": -0.6, "DD-PBE0": -0.2, "HISS": 0.5}, "range_in_decades": 1.6, "H's_rate_over_D's": 0.7}, "400 °C": {"prefactor_THz": 0.78, "log10_of_the_rate_per_second": {"r²SCAN": 1.9, "HSE06": 2.3, "DD-PBE0": 2.6, "HISS": 3.1}, "range_in_decades": 1.2, "H's_rate_over_D's": 0.8}}}], "notes": ["At the start, relaxing in HSE06 led to another structure, with a move of 0.6 Å, so that has no value."]}], "note_on_the_runs": "A run of rough relaxations has up to four, with the time of all and the steps of the longest.", "run_times": ["rough r²SCAN relaxations of a search, in our DFT code, 18 runs (182 atoms): 183 to 2,736 s each on 4 vCPUs (AMD EPYC, Intel Xeon).", "rough r²SCAN bands, with their saddles and descents, in our DFT code, 29 runs (182 atoms): 252 to 9,831 s each on 4 vCPUs (AMD EPYC, Intel Xeon).", "rough r²SCAN bands, with their saddles and descents, in our DFT code, 20 runs (182 atoms): 146 to 2,843 s each on 8 vCPUs (AMD EPYC, Intel Xeon).", "rough r²SCAN bands, with their saddles and descents, in our DFT code (182 atoms): 37 s on one H100.", "r²SCAN saddle search and single point, in our DFT code, 3 runs (182 atoms): 14 s each on one H100.", "single points in HSE06, DD-PBE0, HISS, with the search for lower states, in our DFT code, 6 runs (182 atoms): 39 to 50 s each on one H100.", "HSE06 saddle search and single point, in our DFT code, 3 runs (182 atoms): 28 s each on one H100.", "r²SCAN relaxation and single point, in our DFT code, 3 runs (182 atoms): 12 to 18 s each on one H100.", "HSE06 relaxation and single point, in our DFT code, 3 runs (182 atoms): 22 to 40 s each on one H100.", "the whole cell's rough r²SCAN force constants, by finite differences, in our DFT code, 4 runs (182 atoms): 196 to 201 s each on one H100."]}